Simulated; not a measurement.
{"series": "Wet etching by OH⁻, with 3 further water molecules: Ge–SiH₃, with H or F on the centre", "what_changes": "the number of F groups on the centre", "about": "These values are gathered from the members' own records, and the series may have further members that aren't given here. A pair of members is compared in the methods that have both. The methods disagree on it if two put it in opposite orders, each by more than any stated margin, and it's otherwise too close to tell if one is within that margin. Signs are counted likewise. A percentage is null where the mean size is within the margin. Agreement between methods doesn't show that they're right.", "quantities": [{"quantity": "the free-energy barrier at 25 °C, in kJ/mol, as the largest rise from the separate reactants, their complex or an intermediate", "methods_and_checks": ["Each cluster is a free molecule, whose name gives the bond that breaks after a dash, or as atoms 1 and 2 of its SMILES, and one step's rate isn't a film's etch rate. The functionals' values are def2-TZVPD single points by PySCF 2.15.1, in SMD water unless another continuum is named, on B3LYP-D4's structures, which a learned potential proposed, and with B3LYP-D4's vibrations. Any CCSD(T) is Psi4 1.11's DLPNO, with MP2's correction to the basis limit and ωB97M-V's solvation. The separate reactants are the cluster alone, and the etchant with its waters, each at 1 mol/L but for water, which is pure. Every method's barrier is along the path whose top is the lowest found by ωB97M-V, though it may start from a minimum beside that path, and every method's highest free energy is on that same path, which needn't be the lowest by the other methods. These calculations missed their check against measurements. ωB97M-V's barriers are 13 kJ/mol (17%) off on average for molecules in water, and order 49 of 53 clearly different pairs rightly, but its differences are about as far off as the measured ones are large. Against films' etch rates it's 27 kJ/mol (30%) off for Si, Ge and their compounds, and 44 (54%) too low for metals' oxides. It orders only 24 of 35 clear pairs of films rightly, and wrongly makes nitride faster than silica in dilute HF, and Ge slower than Si in H₂O₂.", "Water's own path also runs in such a bath, so a barrier above water's doesn't mean that this etchant slows the step."], "members": [{"member": "GeH₃–SiH₃", "note": "Direct.", "ωB97M-V": 112.9, "PBE0-D3(BJ)": 113.7, "r²SCAN-D4": 115.6, "LC-ωPBE-D3(BJ)": 128.0, "CCSD(T)": 123.3, "ωB97M-V in C-PCM": 108.7}, {"member": "GeH₂F–SiH₃", "note": "Associative.", "ωB97M-V": 92.9, "PBE0-D3(BJ)": 89.6, "r²SCAN-D4": 93.7, "LC-ωPBE-D3(BJ)": 106.3, "CCSD(T)": 101.9, "ωB97M-V in C-PCM": 91.7}, {"member": "GeHF₂–SiH₃", "note": "Associative. Its record lists a doubt.", "ωB97M-V": 131.6, "PBE0-D3(BJ)": 125.7, "r²SCAN-D4": 129.4, "LC-ωPBE-D3(BJ)": 144.1, "CCSD(T)": 129.3, "ωB97M-V in C-PCM": 125.4}, {"member": "GeF₃–SiH₃", "note": "Associative.", "ωB97M-V": 154.2, "PBE0-D3(BJ)": 147.6, "r²SCAN-D4": 140.8, "LC-ωPBE-D3(BJ)": 160.5, "CCSD(T)": 167.8, "ωB97M-V in C-PCM": 148.5}], "agreement": {"margin": 4.0, "all methods": {"on_each_member's_sign": {"agree": 4, "disagree": 0}, "on_each_pair's_order": {"agree": 6, "disagree": 0}}, "PBE0-D3(BJ) against ωB97M-V": {"on_each_member's_sign": {"agree": 4, "disagree": 0}, "on_each_pair's_order": {"agree": 6, "disagree": 0}, "mean_difference": -3.75, "mean_absolute_difference_as_percent_of_the_mean_size": 3.4, "mean_absolute_difference_in_changes_between_members_as_percent_of_their_mean_size": 12.2}, "r²SCAN-D4 against ωB97M-V": {"on_each_member's_sign": {"agree": 4, "disagree": 0}, "on_each_pair's_order": {"agree": 6, "disagree": 0}, "mean_difference": -3.02, "mean_absolute_difference_as_percent_of_the_mean_size": 3.9, "mean_absolute_difference_in_changes_between_members_as_percent_of_their_mean_size": 25.3}, "LC-ωPBE-D3(BJ) against ωB97M-V": {"on_each_member's_sign": {"agree": 4, "disagree": 0}, "on_each_pair's_order": {"agree": 6, "disagree": 0}, "mean_difference": 11.8, "mean_absolute_difference_as_percent_of_the_mean_size": 9.6, "mean_absolute_difference_in_changes_between_members_as_percent_of_their_mean_size": 13.5}, "CCSD(T) against ωB97M-V": {"on_each_member's_sign": {"agree": 4, "disagree": 0}, "on_each_pair's_order": {"agree": 6, "disagree": 0}, "mean_difference": 7.68, "mean_absolute_difference_as_percent_of_the_mean_size": 7.2, "mean_absolute_difference_in_changes_between_members_as_percent_of_their_mean_size": 24.2}, "ωB97M-V in C-PCM against ωB97M-V": {"on_each_member's_sign": {"agree": 4, "disagree": 0}, "on_each_pair's_order": {"agree": 6, "disagree": 0}, "mean_difference": -4.32, "mean_absolute_difference_as_percent_of_the_mean_size": 3.5, "mean_absolute_difference_in_changes_between_members_as_percent_of_their_mean_size": 8.1}}}, {"quantity": "the path's highest free energy above the separate reactants at 25 °C, in kJ/mol", "methods_and_checks": ["Each cluster is a free molecule, whose name gives the bond that breaks after a dash, or as atoms 1 and 2 of its SMILES, and one step's rate isn't a film's etch rate. The functionals' values are def2-TZVPD single points by PySCF 2.15.1, in SMD water unless another continuum is named, on B3LYP-D4's structures, which a learned potential proposed, and with B3LYP-D4's vibrations. Any CCSD(T) is Psi4 1.11's DLPNO, with MP2's correction to the basis limit and ωB97M-V's solvation. The separate reactants are the cluster alone, and the etchant with its waters, each at 1 mol/L but for water, which is pure. Every method's barrier is along the path whose top is the lowest found by ωB97M-V, though it may start from a minimum beside that path, and every method's highest free energy is on that same path, which needn't be the lowest by the other methods. These calculations missed their check against measurements. ωB97M-V's barriers are 13 kJ/mol (17%) off on average for molecules in water, and order 49 of 53 clearly different pairs rightly, but its differences are about as far off as the measured ones are large. Against films' etch rates it's 27 kJ/mol (30%) off for Si, Ge and their compounds, and 44 (54%) too low for metals' oxides. It orders only 24 of 35 clear pairs of films rightly, and wrongly makes nitride faster than silica in dilute HF, and Ge slower than Si in H₂O₂.", "Water's own path also runs in such a bath, so a barrier above water's doesn't mean that this etchant slows the step."], "members": [{"member": "GeH₃–SiH₃", "ωB97M-V": 112.9, "PBE0-D3(BJ)": 113.7, "r²SCAN-D4": 115.6, "LC-ωPBE-D3(BJ)": 128.0, "CCSD(T)": 123.3, "ωB97M-V in C-PCM": 108.7}, {"member": "GeH₂F–SiH₃", "ωB97M-V": 83.1, "PBE0-D3(BJ)": 86.5, "r²SCAN-D4": 85.1, "LC-ωPBE-D3(BJ)": 101.7, "CCSD(T)": 99.5, "ωB97M-V in C-PCM": 75.2}, {"member": "GeHF₂–SiH₃", "ωB97M-V": 81.8, "PBE0-D3(BJ)": 83.7, "r²SCAN-D4": 80.3, "LC-ωPBE-D3(BJ)": 98.7, "CCSD(T)": 87.2, "ωB97M-V in C-PCM": 76.2}, {"member": "GeF₃–SiH₃", "ωB97M-V": 83.5, "PBE0-D3(BJ)": 84.8, "r²SCAN-D4": 68.9, "LC-ωPBE-D3(BJ)": 95.9, "CCSD(T)": 106.1, "ωB97M-V in C-PCM": 70.8}], "agreement": {"margin": 4.0, "all methods": {"on_each_member's_sign": {"agree": 4, "disagree": 0}, "on_each_pair's_order": {"agree": 3, "disagree": 2, "too_close_to_tell": 1}}, "PBE0-D3(BJ) against ωB97M-V": {"on_each_member's_sign": {"agree": 4, "disagree": 0}, "on_each_pair's_order": {"agree": 3, "disagree": 0, "too_close_to_tell": 3}, "mean_difference": 1.85, "mean_absolute_difference_as_percent_of_the_mean_size": 2.0, "mean_absolute_difference_in_changes_between_members_as_percent_of_their_mean_size": 9.0}, "r²SCAN-D4 against ωB97M-V": {"on_each_member's_sign": {"agree": 4, "disagree": 0}, "on_each_pair's_order": {"agree": 3, "disagree": 0, "too_close_to_tell": 3}, "mean_difference": -2.85, "mean_absolute_difference_as_percent_of_the_mean_size": 5.8, "mean_absolute_difference_in_changes_between_members_as_percent_of_their_mean_size": 59.1}, "LC-ωPBE-D3(BJ) against ωB97M-V": {"on_each_member's_sign": {"agree": 4, "disagree": 0}, "on_each_pair's_order": {"agree": 3, "disagree": 0, "too_close_to_tell": 3}, "mean_difference": 15.8, "mean_absolute_difference_as_percent_of_the_mean_size": 17.4, "mean_absolute_difference_in_changes_between_members_as_percent_of_their_mean_size": 21.8}, "CCSD(T) against ωB97M-V": {"on_each_member's_sign": {"agree": 4, "disagree": 0}, "on_each_pair's_order": {"agree": 3, "disagree": 0, "too_close_to_tell": 3}, "mean_difference": 13.7, "mean_absolute_difference_as_percent_of_the_mean_size": 15.2, "mean_absolute_difference_in_changes_between_members_as_percent_of_their_mean_size": 61.5}, "ωB97M-V in C-PCM against ωB97M-V": {"on_each_member's_sign": {"agree": 4, "disagree": 0}, "on_each_pair's_order": {"agree": 3, "disagree": 0, "too_close_to_tell": 3}, "mean_difference": -7.6, "mean_absolute_difference_as_percent_of_the_mean_size": 8.4, "mean_absolute_difference_in_changes_between_members_as_percent_of_their_mean_size": 29.7}}}]}